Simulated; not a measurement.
{"formula": "NiGa3", "space_group": "Pnma", "property": "orbital make-up of the electronic states", "method": {"name": "r²SCAN, with Löwdin's projections of the states", "program": "our DFT code", "known_error": "In our tests on 61 crystals, our DFT code and VASP agreed within 0.05 eV on a centre and 1 point on a share nine times in ten, but another choice of orbitals often changes a share by 10 to 60% of itself, and typically moves a centre by 0.1 eV, or by 0.3 for an early metal's d and 0.7 for a metal's p."}, "notes": ["Our DFT code projects the states on free atoms' orbitals, made orthogonal by Löwdin's method, and our own script averages over energy, so counts and shares are approximate.", "A shell's centre is the mean energy of the middle 80% of its filled states, over all its element's atoms, and its marks are the means around their 10% and 90% points. Its count includes its share of the bonds, so a formally empty shell has one too.", "Energies are from the Fermi level, and states are counted down to −12 eV, or −17 for Ga 4s and Ga 4p. A shell may have gaps between its marks, so its centre is a mean and needn't be a level. Weight in a distant band can pull a mark far out, and the centre too.", "Densities of states are of both spins, and are converged to about 5%, except beside narrow peaks and in dips. Those at the Fermi level are averaged over about 0.1 eV, so beside a steep edge they take in its tail.", "The rest of the states lies in shells that aren't named, such as most elements' outer s, or in no orbital, as between the atoms. Most metals' empty p shells aren't projected on, so their neighbours' counts and shares take in part of that weight."], "structure": {"cell": {"a": 6.441, "b": 7.526, "c": 4.837}, "sites": [["Ni", "4c", 0.1402, 0.25, 0.0604], ["Ga", "4c", 0.023, 0.25, 0.5705], ["Ga", "8d", 0.1663, 0.5428, 0.8463]], "relaxed_in": "r²SCAN", "starting_structure": "a guess, made by putting other elements into another crystal's structure, and relaxing or resizing it with learned potentials"}, "values": {"filled_shells": {"Ni 3d": {"electrons_per_atom": 8.9, "centre_eV": -2.6, "lower_mark_eV": -4.0, "upper_mark_eV": -1.4}, "Ga 4s": {"electrons_per_atom": 1.1, "centre_eV": -6.67, "lower_mark_eV": -10.8, "upper_mark_eV": -2.3}, "Ga 4p": {"electrons_per_atom": 2.1, "centre_eV": -4.47, "lower_mark_eV": -9.6, "upper_mark_eV": -0.9}}, "states_at_the_fermi_level_per_eV_per_atom": 0.28, "mean_states_per_eV_per_atom_in_ranges_from_the_fermi_level": {"−1.5 to 0 eV": 0.38, "−0.3 to 0 eV": 0.29, "0 to 0.3 eV": 0.27, "0 to 1.5 eV": 0.32}, "shares_at_the_fermi_level_percent": {"Ga 4p": 48, "Ni 3d": 29, "Ga 4s": 17, "the rest": 5}, "states_at_the_fermi_level_per_eV_per_atom_of_its_element": {"Ni 3d": 0.33, "Ga 4s": 0.065, "Ga 4p": 0.18}}, "ground_state": {"method": "r²SCAN", "program": "our DFT code", "energy_above_hull_meV_per_atom": 70, "magnetic_order": "none"}, "notes_on_the_results": {"notes": ["Within 1.5 eV of the Fermi level the density of states, per eV and atom and averaged over about 0.1 eV, is highest (0.50) at −0.90 eV. Within 1.5 eV of the Fermi level it is lowest (0.24) at +0.45 eV."]}, "run_times": {"this_property": ["Our DFT code, r²SCAN single point with density of states (16 atoms, 240 k-points, 1,260-point k-mesh for the density of states): 68 s on 16 vCPUs (Intel Xeon)."]}}